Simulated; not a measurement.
{"material": "Fm-3m ScN(100) on P4₂/mnm NiF₂(110)", "family": "junctions of semiconductors and insulators", "design": {"substrate": "NiF2", "film": "ScN", "fit": 1}, "method": "One abrupt interface between two stoichiometric slabs in vacuum, at 0 K, with the film strained to the substrate. Indices are on the axes of each space group's standard setting. Each crystal was relaxed beforehand in r²SCAN+rVV10 in VASP. The learned potential PET-MAD ranked its faces and endings, and with D3 chose the arrangement, and but for magnetic metals and some other magnets set the film's thinning and inner displacements and each slab's far face, which DFT holds as they are. r²SCAN+rVV10 in our DFT code (PAW, 480 eV, dipole correction) relaxed up to 6 Å on each side of the interface, and the same atoms of each slab alone, for up to three pairs of endings. The values are those of the pair with the highest work of separation less the cost of its two cuts, which is the potential's less what the bare slabs gain in DFT. Band edges are those of the unstrained bulk crystals in HSE06, plus any spin–orbit shift from r²SCAN in VASP, lined up by the atoms' potentials in each slab's middle, and followed to the interface along any field there.", "check_against_measurements": {"summary": "The valence offsets were compared with published measurements on 103 pairs, whatever face was measured, and the conduction offsets on 40, many of them derived from measured gaps. They were 0.91 and 0.93 eV off (root mean square). Half of the valence offsets were within 0.38 eV, but 19 missed by over 1 eV, and the worst by 3.9 eV. Sorted afterwards, those with a face that is said to be made neutral by a partly filled plane, or with a warning of a field, did no better than predicting no change, and those with a gap of over 6 eV were about 1.2 eV off. The work and the dipole are unchecked. About a fifth of the library was added after this comparison: most of its magnets, ordered alloys and semimetals, every crystal of over 24 atoms, and those with Pr, Nd or a noble gas.", "properties": {"valence offset": {"bar": "missed, with a mean error in a change of 0.92 eV, against a bar of 0.35 and 1.76 for predicting no change", "least_change_taken_as_resolved": "0.95 eV"}, "conduction offset": {"bar": "missed, with a mean error in a change of 0.70 eV, against a bar of 0.35 and 1.42 for predicting no change", "least_change_taken_as_resolved": "0.95 eV"}}}, "known_limit": "Our DFT code often warns that a k-mesh, which is shifted off Γ, lacks the crystal's symmetry. For 107 bulk crystals with that warning, the HSE06 gaps were within 0.1 eV of VASP's. Its effect on the slabs is untested.", "warnings": ["HSE06 can miss a magnet's gap by over 1 eV. It makes those of iron(III)'s and chromium(III)'s oxides too wide, and those of manganese(II)'s compounds too narrow.", "Nothing tests how far the two crystals would react in time, or whether this interface could be grown. Other faces, endings or oxygen contents can give very different values."], "caution": "Some of these results are doubtful; see the notes after them.", "substrate": {"formula": "NiF2", "space_group": "P4_2/mnm", "lattice_lengths_A": [4.618, 4.618, 3.058], "face": "(110)", "cells_in_the_ending": 1, "outer_planes_before_relaxing": "F, Ni₂F₂ at 1.3 Å, F at 2.6 Å", "on_the_relaxed_bare_face": "each element's outermost atom lies at a depth of 0.0 Å for F and 1.2 Å for Ni", "space_group_note": "The group is that without the spins. The cell was relaxed in a magnetic order of lower symmetry.", "hse06_gap_eV": 5.99, "r2scan_rvv10_gap_without_spin_orbit_coupling_eV": 3.04, "spin_orbit_coupling_included": false, "bare_ionisation_energy_eV": 9.37, "bare_electron_affinity_eV": 3.38}, "film": {"formula": "ScN", "space_group": "Fm-3m", "lattice_lengths_A": [4.503, 4.503, 4.503], "face": "(100)", "cells_in_the_ending": 1, "outer_planes_before_relaxing": "ScN, ScN at 2.3 Å", "on_the_relaxed_bare_face": "each element's outermost atom lies at a depth of 0.0 Å for N and 0.0 Å for Sc", "note": "The lattice lengths are the unstrained crystal's, and the bare levels the strained film's.", "hse06_gap_eV": 0.92, "r2scan_rvv10_gap_without_spin_orbit_coupling_eV": 0.32, "spin_orbit_coupling_included": false, "bare_ionisation_energy_eV": 4.14, "bare_electron_affinity_eV": 3.22}, "fit": "2 cells of ScN(100) on 1 of NiF₂(110), with [011] along [001], in 20.0 Å² and 76 atoms; the film is strained by +2.5% and −4.0% in the plane and +0.5% along its normal", "values": {"valence_offset_eV": 3.8, "conduction_offset_eV": -1.27, "work_of_separation_J_per_m2": 0.85, "shortest_distance_across_A": 2.18, "interface_dipole_eV": -1.43, "alignment": "straddling (type I), with the lower conduction edge in ScN and the higher valence edge in ScN"}, "standard_errors": {}, "definitions": {"valence_offset_eV": "The film's valence edge less the substrate's.", "conduction_offset_eV": "The film's conduction edge less the substrate's.", "work_of_separation_J_per_m2": "The energy to part the interface into two relaxed slabs, with the film still strained.", "shortest_distance_across_A": "The shortest distance between an atom of the substrate and one of the film.", "interface_dipole_eV": "How far joining raises the film's levels against the substrate's, from where a common vacuum level puts them."}, "search": ["the learned potential PET-MAD, with D3's dispersion, relaxed 32 placings, and has a work of separation of 0.96 J/m² for this one", "NiF₂ ends, before relaxing and in one cell of its face, in F, Ni₂F₂ at 1.3 Å, F at 2.6 Å", "ScN ends, before relaxing and in one cell of its face, in ScN, ScN at 2.3 Å", "the potential has no spin, and was given Mg in place of Ni"], "other_endings": [], "bonding": "shortest distance across 2.18 Å (Sc–F, the film's atom first); contacts within 1.17 times their covalent radii and 0.7 Å of both atoms' shortest: Sc–F 5.0 per nm² at 2.18 Å", "magnetism": ["bulk NiF₂ is antiferromagnetic, with 1.7 µB on Ni, which came lowest from 7 collinear starts in VASP's r²SCAN before it was relaxed, by 14 meV for each magnetic atom; longer and non-collinear orders weren't tried, and the real crystal's may differ", "in our DFT code's spheres, which differ from VASP's, its magnetic atoms nearest the interface have 1.5 to 1.7 µB on Ni, against 1.7 µB on Ni at the bare face; inside the slab they have 1.7 µB on Ni", "NiF₂'s cells are counted as magnetic ones, and its slab's moments needn't cancel", "with spins started as in the bulk, the joined cell has −0.2 µB, and its parts 0.0"], "moments_of_the_structures_atoms_bohr_magnetons": [-0.09, 1.66, -1.68, 0.04, 0.04, -0.01, -0.02, 1.7, -1.69, 0.03, 0.03, -0.04, -0.04, 1.7, -1.7, 0.04, 0.04, -0.03, -0.04, 1.7, -1.7, 0.04, 0.04, -0.04, -0.04, 1.7, -1.7, 0.03, 0.04, -0.04, -0.03, 1.54, -1.71, 0.02, 0.02, -0.07, 0.0, 0.0, 0.0, 0.0, 0.0, 0.0, 0.0, 0.0, -0.0, 0.0, -0.0, 0.0, -0.0, 0.0, -0.0, 0.0, -0.0, 0.0, -0.0, 0.02, 0.0, -0.0, 0.0, 0.0, 0.0, 0.0, 0.0, 0.0, -0.0, 0.0, -0.0, 0.0, -0.0, 0.0, -0.0, 0.0, -0.0, 0.0, -0.0, 0.0], "structure": {"cell_A": [[3.058, 0.0, 0.0], [0.0, 6.531, 0.0], [0.0, 0.0, 56.0]], "symbols": "F Ni Ni F F F F Ni Ni F F F F Ni Ni F F F F Ni Ni F F F F Ni Ni F F F F Ni Ni F F F Sc N Sc N Sc N Sc N Sc N Sc N Sc N Sc N Sc N Sc N Sc N Sc N Sc N Sc N Sc N Sc N Sc N Sc N Sc N Sc N", "substrate_atoms": 36, "positions_from_the_learned_potential_A": [[3.06, 0.0, 7.36], [3.06, 3.27, 8.76], [1.53, 6.53, 8.5], [1.53, 2.04, 8.55], [1.53, 4.5, 8.54], [0.0, 6.53, 9.91], [3.06, 3.27, 10.66], [0.0, 6.53, 11.88], [1.53, 3.26, 11.95], [1.53, 5.24, 11.91], [1.53, 1.29, 11.91], [0.0, 3.27, 13.2], [0.0, 0.0, 13.88], [0.0, 3.27, 15.17], [1.53, 0.0, 15.17], [1.53, 1.98, 15.17], [1.53, 4.55, 15.17], [0.0, 0.0, 16.46], [0.0, 3.27, 17.15], [0.0, 0.0, 18.44], [1.53, 3.27, 18.44], [1.53, 5.24, 18.44], [1.53, 1.29, 18.44], [0.0, 3.27, 19.73], [0.0, 0.0, 20.42], [3.05, 3.27, 21.69], [1.53, 6.52, 21.64], [1.53, 1.97, 21.76], [1.53, 4.55, 21.71], [3.06, 6.49, 22.96], [3.05, 3.34, 23.71], [3.06, 0.03, 24.85], [1.52, 3.27, 25.02], [1.53, 5.3, 25.14], [1.53, 1.26, 24.95], [3.05, 3.11, 26.23], [1.51, 1.17, 48.61], [3.04, 2.8, 48.64], [3.04, 2.8, 46.43], [1.51, 1.17, 46.45], [1.51, 1.17, 44.21], [3.04, 2.8, 44.21], [3.04, 2.8, 41.94], [1.51, 1.17, 41.94], [1.51, 1.17, 39.68], [3.04, 2.8, 39.68], [3.04, 2.8, 37.42], [1.51, 1.17, 37.42], [1.51, 1.17, 35.16], [3.04, 2.8, 35.16], [3.04, 2.8, 32.94], [1.51, 1.17, 32.94], [1.51, 1.19, 30.69], [3.04, 2.8, 30.7], [3.04, 2.82, 28.44], [1.51, 1.15, 28.48], [1.51, 4.44, 48.61], [3.04, 6.07, 48.64], [3.04, 6.07, 46.43], [1.51, 4.44, 46.45], [1.51, 4.44, 44.21], [3.04, 6.07, 44.21], [3.04, 6.07, 41.94], [1.51, 4.44, 41.94], [1.51, 4.44, 39.68], [3.04, 6.07, 39.68], [3.04, 6.07, 37.42], [1.51, 4.44, 37.42], [1.51, 4.44, 35.16], [3.04, 6.07, 35.16], [3.04, 6.07, 32.93], [1.51, 4.44, 32.95], [1.51, 4.41, 30.7], [3.04, 6.08, 30.7], [3.04, 6.06, 28.58], [1.51, 4.45, 28.55]], "relaxed_positions_A": [[3.06, 0.0, 7.36], [3.06, 3.27, 8.76], [1.53, 6.53, 8.5], [1.53, 2.04, 8.55], [1.53, 4.5, 8.54], [0.0, 6.53, 9.91], [3.06, 3.27, 10.66], [0.0, 6.53, 11.88], [1.53, 3.26, 11.95], [1.53, 5.24, 11.91], [1.53, 1.29, 11.91], [0.0, 3.27, 13.2], [0.0, 0.0, 13.88], [0.0, 3.27, 15.17], [1.53, 0.0, 15.17], [1.53, 1.98, 15.17], [1.53, 4.55, 15.17], [0.0, 0.0, 16.46], [0.0, 3.27, 17.15], [0.0, 0.0, 18.44], [1.53, 3.27, 18.44], [1.53, 5.24, 18.44], [1.53, 1.29, 18.44], [0.0, 3.27, 19.73], [0.0, 0.0, 20.42], [3.06, 3.27, 21.72], [1.53, 6.52, 21.69], [1.53, 1.97, 21.75], [1.53, 4.55, 21.69], [3.06, 6.47, 22.97], [3.05, 3.35, 23.7], [3.06, 0.02, 24.96], [1.52, 3.27, 25.0], [1.53, 5.28, 25.15], [1.53, 1.28, 24.92], [3.05, 3.1, 26.25], [1.51, 1.17, 48.65], [3.04, 2.8, 48.68], [3.04, 2.8, 46.47], [1.51, 1.17, 46.49], [1.51, 1.17, 44.25], [3.04, 2.8, 44.25], [3.04, 2.8, 41.98], [1.51, 1.17, 41.98], [1.51, 1.17, 39.72], [3.04, 2.8, 39.72], [3.04, 2.8, 37.46], [1.51, 1.17, 37.46], [1.51, 1.17, 35.2], [3.04, 2.8, 35.2], [3.04, 2.8, 32.95], [1.51, 1.17, 32.96], [1.51, 1.19, 30.69], [3.04, 2.8, 30.71], [3.04, 2.82, 28.41], [1.51, 1.16, 28.5], [1.51, 4.44, 48.65], [3.04, 6.07, 48.68], [3.04, 6.07, 46.47], [1.51, 4.44, 46.49], [1.51, 4.44, 44.25], [3.04, 6.07, 44.25], [3.04, 6.07, 41.98], [1.51, 4.44, 41.98], [1.51, 4.44, 39.72], [3.04, 6.07, 39.72], [3.04, 6.07, 37.46], [1.51, 4.44, 37.46], [1.51, 4.44, 35.2], [3.04, 6.07, 35.2], [3.04, 6.07, 32.94], [1.51, 4.44, 32.96], [1.51, 4.42, 30.7], [3.04, 6.08, 30.71], [3.04, 6.06, 28.54], [1.51, 4.46, 28.55]], "largest_force_eV_per_A": 0.047}, "notes_on_the_results": {"warnings": ["The slab of ScN carries a field, by which its levels are put 0.19 eV higher at the interface than in its middle. The values are less sure for that.", "The joined cell has next to no gap in r²SCAN, so the offsets depend on how the states there are filled."]}, "run_times": ["structure search with the learned potential PET-MAD and D3 (76 atoms): 183 s on 16 vCPUs (AMD EPYC).", "r²SCAN+rVV10 potentials and edges of a bulk crystal in our DFT code, 2 runs (2 to 6 atoms): 3 to 6 s each on 16 vCPUs (AMD EPYC).", "HSE06 band edges of a bulk crystal in our DFT code, 2 runs (2 to 6 atoms): 4 to 16 s each on 16 vCPUs (AMD EPYC, Intel Xeon).", "r²SCAN+rVV10 relaxation of a slab in our DFT code, 3 runs (36 to 76 atoms): 92 to 963 s each on 16 vCPUs (AMD EPYC).", "r²SCAN+rVV10 single point of a slab in our DFT code, 3 runs (36 to 76 atoms): 27 to 424 s each on 16 vCPUs (AMD EPYC)."]}